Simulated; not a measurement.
{"formula": "Ba3Al2Te6", "space_group": "C2/c", "property": "effective masses", "method": {"name": "r²SCAN+rVV10 without spin–orbit coupling or phonons, as the bare bands' conductivity masses, averaged over each edge's carriers at 300 K", "program": "The DFT code and BoltzTraP2 26.3.1", "known_error": "In our tests against HSE06 with spin–orbit coupling, r²SCAN's mean masses were 8% off for the electrons of 12 semiconductors and 13% off for the holes of nine, which were mostly too light."}, "notes": ["A carrier's mass is the harmonic mean over directions.", "The distance to the next band is the least at one k-point, among the states within 0.1 eV of the edge.", "Spin–orbit coupling on its heavy atoms can change the masses markedly.", "The remaining notes are on the crystal's structure and ground state.", "The gap in r²SCAN+rVV10 is typically 20 to 30% too narrow, by our tests.", "With spin–orbit coupling a gap in r²SCAN+rVV10 is usually too narrow, so it needn't be nearer the real one than the gap without."], "caution": "The crystal's structure or ground state is in some doubt; see the notes after the results.", "values": {"electron_mass_mₑ": 0.86, "electron_masses_by_direction_mₑ": {"at 18° from [101]": 0.55, "along b": 0.82, "at 18° from [10−1]": 2.2}, "electron_density_of_states_mass_mₑ": 0.95, "effective_density_of_conduction_states_at_300_K_per_cm3": 2.3e+19, "conduction_bottom_at": "Γ", "distance_to_the_next_conduction_band_eV": 0.14, "hole_mass_mₑ": 0.9, "hole_masses_by_direction_mₑ": {"at 4° from the normal to the ab plane": 0.49, "along b": 1.4, "at 4° from a": 1.9}, "hole_density_of_states_mass_mₑ": 0.93, "effective_density_of_valence_states_at_300_K_per_cm3": 2.2e+19, "valence_top_at": "Γ", "distance_to_the_next_valence_band_eV": 0.19}, "structure": {"cell": {"a": 10.109, "b": 15.879, "c": 10.106, "beta": 91.18}, "sites": [["Ba", "4e", 0, 0.0353, 0.25], ["Ba", "8f", 0.0896, 0.3598, 0.0144], ["Al", "8f", 0.1842, 0.1614, 0.5623], ["Te", "8f", 0.0683, 0.1392, 0.9581], ["Te", "8f", 0.1774, 0.4575, 0.3288], ["Te", "8f", 0.2189, 0.3091, 0.6768]], "relaxed_in": "r²SCAN+rVV10", "starting_structure": "a guess, made by putting other elements into a known structure and scaling its cell"}, "ground_state": {"method": "r²SCAN+rVV10", "program": "dft", "energy_above_hull_meV_per_atom": 28, "magnetic_order": "none"}, "notes_on_the_results": {"notes": ["The remaining notes are on the crystal's structure and ground state.", "The ground state's band edges weren't searched for again with spin–orbit coupling, so its gap with that may be too wide."]}, "run_times": {"this_property": ["r²SCAN+rVV10 single point with band energies, 6 runs (22 atoms, 18 k-points): from 16 s (bands at 24 k-points) to 1.9 min (bands at 320 k-points) on 16 vCPUs, summing to 6.8 min.", "BoltzTraP2, band interpolation and Boltzmann transport (22 atoms, 8 bands, 485 irreducible k-points): 7 s on 4 vCPUs (Intel Xeon).", "Together these used 1.8 vCPU-hours."]}}